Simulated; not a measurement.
{"formula": "Ag2ZnSiTe4", "space_group": "I-42m", "property": "Seebeck coefficient against doping and temperature", "of": {"carriers": "electrons"}, "method": {"name": "Boltzmann equation at a constant relaxation time, on r²SCAN's bands with spin–orbit coupling and without rVV10", "program": "The DFT code and BoltzTraP2 26.3.1", "known_error": "In our tests on 18 doped crystals with gaps under 1 eV in r²SCAN, it missed 76 measured coefficients by 24 μV/K in the median, and nine in ten by under 100."}, "notes": ["BoltzTraP2 interpolated the bands from 124 k-points that symmetry leaves distinct, and misses further points near the edges by about 2 meV.", "The undoped values hang on the gap, and the coefficient above all on the assumption that electrons and holes have the same relaxation time. At 300 K they hold only for a perfect crystal, since a real one's defects can outnumber so few carriers.", "Each mass is that of one parabolic band with as many electrons and the same conductivity or Seebeck coefficient. Those are of the electrons alone, and count the undoped crystal's own among them.", "The values without an axis are for grains of all orientations side by side.", "While one sign of carrier conducts, the coefficient depends on how the relaxation time changes with energy, and not on its length. The second set of values has scattering in proportion to the density of states, which in doped crystals missed measurements by more, nearly always falling short, and sometimes had the wrong sign.", "Doping only moves the Fermi level in the static crystal's bands, which is crude at 10²¹ per cm³. Phonon drag and polarons are left out, and whether the crystal can be so doped or so heated isn't calculated.", "The remaining notes are on the crystal's structure and ground state.", "The ground state's two gaps alone don't show whether spin–orbit coupling has inverted the bands.", "r²SCAN+rVV10 puts Cu's and Ag's filled d levels too high, so such a compound's gap is typically 0.6 to 1.1 eV too narrow, and can close.", "With spin–orbit coupling a gap in r²SCAN+rVV10 is usually too narrow, unless the bands are inverted, so it needn't be nearer the real one than the gap without."], "caution": "Some of these results are doubtful; see the notes after them.", "structure": {"cell": {"a": 6.047, "c": 12.875}, "sites": [["Ag", "4d", 0, 0.5, 0.25], ["Zn", "2a", 0, 0, 0], ["Si", "2b", 0, 0, 0.5], ["Te", "8i", 0.2402, 0.2402, 0.3837]], "relaxed_in": "r²SCAN+rVV10", "starting_structure": "a guess, made by putting other elements into a structure that a learned potential had relaxed, and scaling its cell"}, "values": {"net_doping_per_cm3": [1e+18, 1e+19, 1e+20, 1e+21], "seebeck_coefficient_microvolt_per_K": {"300 K": [-218, -125, -64, null], "600 K": [-345, -236, -121, null], "900 K": [-181, -280, -173, null]}, "seebeck_coefficient_with_scattering_by_density_of_states_microvolt_per_K": {"300 K": [-132, 7, -17, null], "600 K": [-230, -76, -14, null], "900 K": [-184, -139, -31, null]}, "seebeck_coefficient_by_axis_microvolt_per_K": {"a": {"300 K": [-216, -124, -65, null], "600 K": [-347, -237, -124, null], "900 K": [-194, -286, -181, null]}, "c": {"300 K": [-222, -128, -61, null], "600 K": [-340, -234, -110, null], "900 K": [-145, -259, -149, null]}}, "conductivity_over_relaxation_time_1e18_per_ohm_m_s": {"300 K": [0.24, 1.7, 10, null], "600 K": [0.18, 1.4, 9.5, null], "900 K": [0.58, 1.2, 8.3, null]}, "conductivity_over_relaxation_time_by_axis_1e18_per_ohm_m_s": {"a": {"300 K": [0.28, 1.9, 12, null], "600 K": [0.21, 1.5, 11, null], "900 K": [0.64, 1.4, 9.6, null]}, "c": {"300 K": [0.18, 1.3, 8.1, null], "600 K": [0.14, 1.0, 7.2, null], "900 K": [0.44, 0.89, 5.9, null]}}, "undoped_seebeck_coefficient_microvolt_per_K": {"300 K": -318, "600 K": -207, "900 K": -145}, "undoped_seebeck_coefficient_with_scattering_by_density_of_states_microvolt_per_K": {"300 K": -504, "600 K": -271, "900 K": -185}, "undoped_seebeck_coefficient_by_axis_microvolt_per_K": {"a": {"300 K": -304, "600 K": -216, "900 K": -158}, "c": {"300 K": -361, "600 K": -178, "900 K": -106}}, "undoped_conductivity_over_relaxation_time_1e18_per_ohm_m_s": {"300 K": 0.0011, "600 K": 0.084, "900 K": 0.54}, "undoped_conductivity_over_relaxation_time_by_axis_1e18_per_ohm_m_s": {"a": {"300 K": 0.0012, "600 K": 0.093, "900 K": 0.6}, "c": {"300 K": 0.00075, "600 K": 0.065, "900 K": 0.42}}, "undoped_carriers_of_each_sign_per_cm3": {"300 K": 3100000000000000.0, "600 K": 4e+17, "900 K": 3.6e+18}, "fermi_level_above_the_conduction_band_bottom_eV": {"300 K": [0.02, 0.11, 0.26, null], "600 K": [-0.07, 0.06, 0.23, null], "900 K": [-0.1, -0.02, 0.19, null]}, "conductivity_mass_in_electron_masses": {"300 K": [0.12, 0.17, 0.27, null], "600 K": [0.18, 0.21, 0.3, null], "900 K": [0.26, 0.27, 0.34, null]}, "seebeck_mass_in_electron_masses": {"300 K": [0.11, 0.22, 0.47, null], "600 K": [0.24, 0.3, 0.49, null], "900 K": [0.39, 0.41, 0.55, null]}, "highest_power_factor_over_relaxation_time_1e10_W_per_m_K2_s": {"300 K": 4.5, "600 K": 17, "900 K": 32}, "doping_at_that_power_factor_per_cm3": {"300 K": 6e+19, "600 K": 8e+20, "900 K": 9e+20}, "seebeck_coefficient_at_that_power_factor_microvolt_per_K": {"300 K": -82, "600 K": -64, "900 K": -85}, "with_a_coefficient_of_at_least_100_microvolt_per_K": {"highest_power_factor_over_relaxation_time_1e10_W_per_m_K2_s": {"300 K": 4.2, "600 K": 14, "900 K": 31}, "doping_at_that_power_factor_per_cm3": {"300 K": 3e+19, "600 K": 1e+20, "900 K": 5e+20}, "seebeck_coefficient_at_that_power_factor_microvolt_per_K": {"300 K": -101, "600 K": -107, "900 K": -100}}, "gap_of_these_bands_eV": 0.32}, "ground_state": {"method": "r²SCAN+rVV10", "program": "dft", "energy_above_hull_meV_per_atom": 34, "magnetic_order": "none"}, "notes_on_the_results": {"notes": ["The undoped crystal's own electrons and holes change the coefficient by 10 μV/K or more up to 10¹⁸ per cm³ at 600 K and up to 10¹⁹ at 900 K, and the second set's often at heavier doping and lower temperature too. Those values hang on the gap, and on giving electrons and holes the same relaxation time. r²SCAN usually makes a gap too narrow. HSE06 gives these bands a gap of 0.75 eV.", "The bands have a gap of 0.32 eV, against a gap of 0.52 eV without spin–orbit coupling.", "Within 0.3 eV of their bottom, the conduction bands have minima at Γ (one valley) and at the zone-boundary point k = (0.5, 0.5, 0) (2 valleys, 0.13 eV higher). Here k is in the reciprocal axes of the conventional cell. Valleys with a barrier of under 15 meV between them count as one.", "A null Seebeck coefficient at one doping is where the Fermi level would lie over 0.5 eV beyond the gap, which wasn't calculated.", "The highest power factor is sought among the dopings of 10¹⁷ to 10²¹ per cm³ that give the coefficient the carriers' own sign, and leave the Fermi level within 0.5 eV of the gap. At 600 and 900 K it is still rising at one of those limits. At 300, 600 and 900 K its coefficient is under 100 μV/K in size, so the carriers' own conduction of heat would leave a poor thermoelectric."]}, "run_times": {"this_property": ["r²SCAN single point, 2 runs (8 atoms): 12 s (36 k-points) and 18 s (144 k-points) on 4 vCPUs (Intel Xeon).", "r²SCAN single point with band energies, 2 runs (8 atoms, 5×5×5 k-mesh): 16 s (bands at 3 k-points) and 39 s (bands at 70 k-points) on 4 vCPUs (Intel Xeon).", "r²SCAN+SOC single point with band energies, 4 runs (8 atoms, 75 k-points): from 13 s (bands at 22 k-points) to 25 s (bands at 65 k-points) on 16 vCPUs (AMD EPYC), summing to 76 s.", "BoltzTraP2, band interpolation and Boltzmann transport (8 atoms, 10 bands, 124 irreducible k-points): 7 s on 4 vCPUs (AMD EPYC).", "BoltzTraP2, band interpolation and search for valleys (8 atoms, 10 bands, 124 irreducible k-points): 4 s on 4 vCPUs (AMD EPYC).", "Together these used 27 vCPU-minutes."]}}